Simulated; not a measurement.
{"formula": "La4C7", "space_group": "P2_1/c", "property": "elastic stiffness", "method": {"name": "r²SCAN, from the stresses under strains of about 1% with the atoms relaxed, at 0 K", "program": "dft", "known_error": "In our tests of r²SCAN on semiconductors and insulators without moments, the bulk modulus was typically 6% from the measured one (167 crystals), and the shear modulus 4%, mostly too high (57)."}, "notes": ["The constants are the independent ones, in Voigt's notation, with x along a and y in the plane of a and b.", "The first three moduli are a polycrystal's, as Hill's means of Reuss's and Voigt's bounds, and they give the sound speeds and the Debye temperature. The hydrostatic bulk modulus is a single crystal's, in the limit of zero pressure. The minimum conductivity is Cahill's estimate of what vibrations alone would carry in the same solid fully disordered, at high temperature, and isn't the crystal's.", "An elastically stable crystal can still have unstable vibrations."], "values": {"bulk_modulus_GPa": 96.6, "shear_modulus_GPa": 40.9, "young_modulus_GPa": 108, "poisson_ratio": 0.31, "elastically_stable": true, "elastic_constants_GPa": {"C11": 148, "C12": 71.4, "C13": 64.9, "C22": 168, "C23": 59.4, "C33": 162, "C44": 30.6, "C55": 45.6, "C66": 41.8, "C15": 4.9, "C25": 11.7, "C35": -8.0, "C46": 9.0}, "density_g_per_cm3": 5.48, "hydrostatic_bulk_modulus_GPa": 96.4, "bulk_modulus_bounds_GPa": [96.4, 96.7], "shear_modulus_bounds_GPa": [39.4, 42.5], "universal_anisotropy_index": 0.4, "bulk_over_shear_modulus": 2.36, "young_moduli_along_x_y_z_GPa": [107, 125, 125], "linear_compressibilities_along_x_y_z_per_TPa": [3.7, 3.18, 3.49], "longitudinal_sound_speed_km_per_s": 5.25, "transverse_sound_speed_km_per_s": 2.73, "mean_sound_speed_km_per_s": 3.06, "debye_temperature_K": 350, "minimum_lattice_thermal_conductivity_W_per_m_K": 0.88}, "structure": {"cell": {"a": 4.005, "b": 14.242, "c": 6.969, "beta": 102.68}, "sites": [["La", "4e", 0.0383, 0.1712, 0.1588], ["La", "4e", 0.3659, 0.0581, 0.7379], ["C", "2a", 0, 0, 0], ["C", "4e", 0.2564, 0.6065, 0.0459], ["C", "4e", 0.3854, 0.6922, 0.0531], ["C", "4e", 0.4745, 0.2232, 0.92]], "relaxed_in": "r²SCAN", "starting_structure": "a guess, made by putting other elements into another crystal's structure, and relaxing or resizing it with learned potentials"}, "ground_state": {"method": "r²SCAN", "program": "dft", "energy_above_hull_meV_per_atom": 12, "magnetic_order": "none"}, "notes_on_the_results": {"notes": ["The remaining notes are on the crystal's structure and ground state.", "The crystal lies 12 meV per atom above another structure of this formula, one built by analogy with a form of Y₄C₇, in space group P2_1/c too but with its atoms arranged differently.", "At its size, the gap in r²SCAN is typically 20 to 40% too narrow, by our tests, and can be under half the real one."]}, "run_times": {"this_property": ["r²SCAN relaxation in a fixed cell for the elastic constants, 9 runs (22 atoms, 144 k-points): from 42 s (3 steps) to 2.7 min (8 steps) on 16 vCPUs (Intel Xeon), summing to 12 min.", "r²SCAN single point for the elastic constants (22 atoms, 144 k-points): 24 s on 16 vCPUs (Intel Xeon).", "Together these used 3.4 vCPU-hours."]}}